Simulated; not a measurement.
{"series": "Diffusion of Co in place of Al, with one Al vacancy, along grain boundaries of RhAl (CsCl type)", "what_changes": "the boundary", "about": "These values are gathered from the members' own records, and the series may have further members that aren't given here. A pair of members is compared in the methods that have both. The methods disagree on it if two put it in opposite orders, each by more than any stated margin, and it's otherwise too close to tell if one is within that margin. Signs are counted likewise. A percentage is null where the mean size is within the margin. Agreement between methods doesn't show that they're right.", "quantities": [{"quantity": "migration barrier in the easiest direction, in eV", "methods_and_checks": ["r²SCAN forms and saddles in the DFT code, from a learned potential's search, with the other methods as single points on those structures, scaled to their own lattices. They're at 0 K, with one defect in a small periodic cell. Each migration barrier counts from the lowest state in its own cell, so a boundary that binds the mover can have a higher one than the crystal and still carry more. A migration barrier leaves out the cost of forming the defect. Antisites weren't sought beside a guest, while one of the host's own defects stands for any small group that was found with that atom less or more. Too few measurements could be compared to pass or fail our migration barriers in conducting compounds. The mean error of r²SCAN was 1.56 eV for 3 loosely measured activation energies of guests in films of TiN (205% of their size, with all of ours too high). Such measurements disagree widely, and a film may have open gaps between its grains."], "members": [{"member": "Σ3 (112)[1-10] symmetric tilt boundary", "note": "For Co in place of Al, with one Al vacancy, at the boundary: in this narrow cell it can travel through its periodic image, by a closed row of displaced atoms or by leaving a part of itself behind, which is no lone defect's route. Such forms, and the hops whose proposed paths do so, were set aside. ", "r²SCAN": 2.33, "PBEsol": 2.27, "RPBE": 2.0}, {"member": "Σ5 (310)[001] symmetric tilt boundary", "r²SCAN": 1.23, "PBEsol": 1.4, "RPBE": 1.19}, {"member": "Σ3 (111)[1-10] symmetric tilt boundary", "r²SCAN": 2.21, "PBEsol": 2.07, "RPBE": 1.84}], "agreement": {"margin": 0.05, "PBEsol against r²SCAN": {"on_each_member's_sign": {"agree": 3, "disagree": 0}, "on_each_pair's_order": {"agree": 3, "disagree": 0}, "mean_difference": -0.01, "mean_absolute_difference_as_percent_of_the_mean_size": 6.4, "mean_absolute_difference_in_changes_between_members_as_percent_of_their_mean_size": 28.2}, "RPBE against r²SCAN": {"on_each_member's_sign": {"agree": 3, "disagree": 0}, "on_each_pair's_order": {"agree": 3, "disagree": 0}, "mean_difference": -0.247, "mean_absolute_difference_as_percent_of_the_mean_size": 12.8, "mean_absolute_difference_in_changes_between_members_as_percent_of_their_mean_size": 30.0}}}, {"quantity": "segregation energy of the lowest state, in eV (negative where it's bound)", "methods_and_checks": ["r²SCAN forms and saddles in the DFT code, from a learned potential's search, with the other methods as single points on those structures, scaled to their own lattices. They're at 0 K, with one defect in a small periodic cell. Each migration barrier counts from the lowest state in its own cell, so a boundary that binds the mover can have a higher one than the crystal and still carry more. A migration barrier leaves out the cost of forming the defect. Antisites weren't sought beside a guest, while one of the host's own defects stands for any small group that was found with that atom less or more. Too few measurements could be compared to pass or fail our migration barriers in conducting compounds. The mean error of r²SCAN was 1.56 eV for 3 loosely measured activation energies of guests in films of TiN (205% of their size, with all of ours too high). Such measurements disagree widely, and a film may have open gaps between its grains. The perfect crystal's energy, from which a segregation energy counts, is corrected to a cell of 432 sites, by r²SCAN's change there, in every method. "], "members": [{"member": "Σ3 (112)[1-10] symmetric tilt boundary", "note": "For Co in place of Al, with one Al vacancy, at the boundary: in this narrow cell it can travel through its periodic image, by a closed row of displaced atoms or by leaving a part of itself behind, which is no lone defect's route. Such forms, and the hops whose proposed paths do so, were set aside. ", "r²SCAN": 0.1, "PBEsol": 0.08, "RPBE": 0.16}, {"member": "Σ5 (310)[001] symmetric tilt boundary", "r²SCAN": -0.39, "PBEsol": -0.51, "RPBE": -0.36}, {"member": "Σ3 (111)[1-10] symmetric tilt boundary", "r²SCAN": -0.74, "PBEsol": -0.95, "RPBE": -0.67}], "agreement": {"margin": 0.05, "PBEsol against r²SCAN": {"on_each_member's_sign": {"agree": 3, "disagree": 0}, "on_each_pair's_order": {"agree": 3, "disagree": 0}, "mean_difference": -0.117, "mean_absolute_difference_as_percent_of_the_mean_size": 28.5, "mean_absolute_difference_in_changes_between_members_as_percent_of_their_mean_size": 22.6}, "RPBE against r²SCAN": {"on_each_member's_sign": {"agree": 3, "disagree": 0}, "on_each_pair's_order": {"agree": 3, "disagree": 0}, "mean_difference": 0.0533, "mean_absolute_difference_as_percent_of_the_mean_size": 13.0, "mean_absolute_difference_in_changes_between_members_as_percent_of_their_mean_size": 4.8}}}, {"quantity": "migration barrier in the easiest direction less the perfect crystal's, in eV", "methods_and_checks": ["r²SCAN forms and saddles in the DFT code, from a learned potential's search, with the other methods as single points on those structures, scaled to their own lattices. They're at 0 K, with one defect in a small periodic cell. Each migration barrier counts from the lowest state in its own cell, so a boundary that binds the mover can have a higher one than the crystal and still carry more. A migration barrier leaves out the cost of forming the defect. Antisites weren't sought beside a guest, while one of the host's own defects stands for any small group that was found with that atom less or more. Too few measurements could be compared to pass or fail our migration barriers in conducting compounds. The mean error of r²SCAN was 1.56 eV for 3 loosely measured activation energies of guests in films of TiN (205% of their size, with all of ours too high). Such measurements disagree widely, and a film may have open gaps between its grains."], "members": [{"member": "Σ3 (112)[1-10] symmetric tilt boundary", "note": "For Co in place of Al, with one Al vacancy, at the boundary: in this narrow cell it can travel through its periodic image, by a closed row of displaced atoms or by leaving a part of itself behind, which is no lone defect's route. Such forms, and the hops whose proposed paths do so, were set aside. ", "r²SCAN": -0.27, "PBEsol": -0.47, "RPBE": -0.38}, {"member": "Σ5 (310)[001] symmetric tilt boundary", "r²SCAN": -1.37, "PBEsol": -1.34, "RPBE": -1.19}, {"member": "Σ3 (111)[1-10] symmetric tilt boundary", "r²SCAN": -0.39, "PBEsol": -0.68, "RPBE": -0.54}], "agreement": {"margin": 0.05, "PBEsol against r²SCAN": {"on_each_member's_sign": {"agree": 3, "disagree": 0}, "on_each_pair's_order": {"agree": 3, "disagree": 0}, "mean_difference": -0.153, "mean_absolute_difference_as_percent_of_the_mean_size": 25.6, "mean_absolute_difference_in_changes_between_members_as_percent_of_their_mean_size": 29.1}, "RPBE against r²SCAN": {"on_each_member's_sign": {"agree": 3, "disagree": 0}, "on_each_pair's_order": {"agree": 3, "disagree": 0}, "mean_difference": -0.0267, "mean_absolute_difference_as_percent_of_the_mean_size": 21.7, "mean_absolute_difference_in_changes_between_members_as_percent_of_their_mean_size": 30.0}}}, {"quantity": "activation energy of that mover's dilute flux in the easiest direction less the perfect crystal's, in eV (with the segregation energy counted)", "methods_and_checks": ["r²SCAN forms and saddles in the DFT code, from a learned potential's search, with the other methods as single points on those structures, scaled to their own lattices. They're at 0 K, with one defect in a small periodic cell. Each migration barrier counts from the lowest state in its own cell, so a boundary that binds the mover can have a higher one than the crystal and still carry more. A migration barrier leaves out the cost of forming the defect. Antisites weren't sought beside a guest, while one of the host's own defects stands for any small group that was found with that atom less or more. Too few measurements could be compared to pass or fail our migration barriers in conducting compounds. The mean error of r²SCAN was 1.56 eV for 3 loosely measured activation energies of guests in films of TiN (205% of their size, with all of ours too high). Such measurements disagree widely, and a film may have open gaps between its grains. The perfect crystal's energy, from which a segregation energy counts, is corrected to a cell of 432 sites, by r²SCAN's change there, in every method. "], "members": [{"member": "Σ3 (112)[1-10] symmetric tilt boundary", "note": "For Co in place of Al, with one Al vacancy, at the boundary: in this narrow cell it can travel through its periodic image, by a closed row of displaced atoms or by leaving a part of itself behind, which is no lone defect's route. Such forms, and the hops whose proposed paths do so, were set aside. ", "r²SCAN": -0.18, "PBEsol": -0.39, "RPBE": -0.22}, {"member": "Σ5 (310)[001] symmetric tilt boundary", "r²SCAN": -1.76, "PBEsol": -1.85, "RPBE": -1.55}, {"member": "Σ3 (111)[1-10] symmetric tilt boundary", "r²SCAN": -1.13, "PBEsol": -1.63, "RPBE": -1.21}], "agreement": {"margin": 0.05, "PBEsol against r²SCAN": {"on_each_member's_sign": {"agree": 3, "disagree": 0}, "on_each_pair's_order": {"agree": 3, "disagree": 0}, "mean_difference": -0.267, "mean_absolute_difference_as_percent_of_the_mean_size": 26.1, "mean_absolute_difference_in_changes_between_members_as_percent_of_their_mean_size": 25.9}, "RPBE against r²SCAN": {"on_each_member's_sign": {"agree": 3, "disagree": 0}, "on_each_pair's_order": {"agree": 3, "disagree": 0}, "mean_difference": 0.03, "mean_absolute_difference_as_percent_of_the_mean_size": 10.7, "mean_absolute_difference_in_changes_between_members_as_percent_of_their_mean_size": 18.4}}}]}